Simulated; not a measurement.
{"property": "nucleation of a metal on a surface: a small cluster, flat against heaped", "metal": "Mn", "atoms": 5, "substrate": "Ir(111)", "series": ["Mn clusters on Ir(111), by the number of atoms", "Clusters of 5 atoms on Ir(111), by the metal", "Clusters of 5 Mn atoms, by the substrate"], "slab": "The slab was cut from the bulk crystal, and its lowest 32 atoms are held. Its cell has 64 atoms.", "method": "Plane-wave PAW DFT, with a dipole correction, a 3×3 k-mesh and 0.15 eV of Gaussian smearing, from which the energies are extrapolated to none. r²SCAN+rVV10 (cutoff 570 eV) chose the structures. RPBE (420 eV) and PBEsol (420 eV) relaxed those again wherever they give a value, with no wider search. Each of these has its own lattice constant. In the DFT code each final energy had a search for lower electronic states with collinear spins, which doesn't try every magnetic order. There is no spin–orbit, zero-point or thermal term, and no vibrations were calculated. The free atom is in each method's lowest state, which needn't be the real atom's.", "search": "The learned potentials PET-MAD-S v1.6.0 and PET-OMat-S v1.0.0 (with D3) relaxed 200 random, grown and altered starts, and any that split or came within 4.3 Å of its periodic image was dropped. r²SCAN+rVV10 at 450 eV on a 2×2 k-mesh shifted off Γ began to relax 21 of their low structures, and went on with 8, of which 3 had the full settings. A potential also chose some of the relaxations' steps, but every structure here ends on DFT's own forces (at most 0.06 eV/Å, or 0.08 in the other relaxed methods).", "definitions": "A cluster is heaped if an atom sits on top of others, or stands over 1.2 Å above one and clearly further from the slab, so an upright one counts. Any other is called flat, and can be tilted, puckered or even three-dimensional. Either may be a saddle. One under which a bond of the slab has parted counts apart, as reacted. Reactions, alloying and defects weren't searched for. But for their difference, the energies are of the lower of flat and heaped, and a positive binding is a gain.", "known_errors": "This method missed our own marks against measurements. In r²SCAN+rVV10, dimers' binding on metals had a median error of 47% (0.09 eV; always guessing the measured median gives 34%), too strong in 6 of 14, with the right sign in 10 of 11 changes over 0.1 eV. Lone atoms' binding, nearly all on metals, had a median error of 26% (0.53 eV; always guessing the measured median gives 15%), too strong in 21 of 26, with the right sign in 48 of 62 changes over 0.1 eV. Whether the flat cluster of six is the lower gave the observed wetting in 50 of 59 pairs, and wrongly said 'wets' in 9 and 'does not wet' in 0, while guessing that metals alone are wetted gets 50. No nitride, silica or passivated face was among these. A search of twice the effort from another seed, on 25 random pairs of this sort, ended over 0.1 eV lower for 8 of 129 structures and as much higher for 1 (by at most 1.2 eV, or 11% of that one's binding against free atoms). It found 6 forms that the first hadn't, and missed 3. With a denser mesh (and a metal one layer thicker) or a wider sheet, the binding per atom of 12 clusters of four against free atoms moved by at most 0.09 eV (2%). Heaped less flat moved by at most 0.11 eV (10% of its mean size), but for one case whose new search missed the lowest heap, by 2.0 eV.", "energies_eV": {"heaped less flat, for the whole cluster (positive if flat is lower)": {"r²SCAN+rVV10": 1.67, "RPBE": 1.27, "PBEsol": 1.45}, "binding per atom, against lone adatoms": {"r²SCAN+rVV10": 0.04, "RPBE": 0.07, "PBEsol": 0.14}, "binding of the last atom, against a lone adatom": {"r²SCAN+rVV10": 0.17, "RPBE": 0.18, "PBEsol": 0.29}, "binding per atom, against free atoms": {"r²SCAN+rVV10": 3.99, "RPBE": 3.36, "PBEsol": 4.33}, "binding against two clusters, of 3 and 2 atoms": {"r²SCAN+rVV10": 0.17, "RPBE": 0.22, "PBEsol": 0.39}}, "agreement_on_the_sign": {"heaped less flat, for the whole cluster (positive if flat is lower)": "all 3 methods agree", "binding per atom, against lone adatoms": "too close to tell, as a value is within 0.04 eV of zero"}, "structures_in_r²SCAN+rVV10": {"surface_cell_ang": [[10.84, 0.0], [5.42, 9.39]], "flat": {"shape": "planar", "raised_atoms": 0, "distances_between_neighbours_ang": [2.8, 2.81, 2.82, 2.82, 2.84, 2.88, 2.89], "each_atom's_nearest_in_the_slab_ang": ["Ir 2.55, Ir 2.61, Ir 2.61", "Ir 2.54, Ir 2.55, Ir 2.56", "Ir 2.51, Ir 2.58, Ir 2.59", "Ir 2.55, Ir 2.57, Ir 2.62", "Ir 2.54, Ir 2.57, Ir 2.62"], "heights_over_the_clean_slab's_highest_atom_but_H_ang": [2.12, 2.04, 2.05, 2.09, 2.08], "largest_move_of_a_slab_atom_but_H_ang": 0.1, "bader_charge_e": 2.88, "atoms'_Hirshfeld_moments_muB": [4.2, -4.3, -4.4, -4.4, 4.3], "moment_of_the_cell_muB": -4.2, "work_function_eV": 4.05, "binding_within_the_cluster_lifted_off_and_frozen_eV": 4.43, "binding_of_that_frozen_cluster_to_the_slab_eV": 15.53, "distance_to_its_periodic_image_ang": 5.2, "atoms_from_its_middle_ang": ["Mn -0.83 -0.51 0.04", "Mn -2.24 1.92 -0.03", "Mn 0.53 -2.96 -0.02", "Mn 1.98 -0.46 0.01", "Mn 0.57 2.01 0.01"], "nearest_slab_atoms_ang": ["Ir 0.50 -4.43 -2.05", "Ir 1.91 2.71 -2.04", "Ir -3.60 2.69 -2.04", "Ir -2.24 0.29 -2.00", "Ir 3.27 0.35 -2.03", "Ir -0.89 -2.05 -2.00", "Ir -0.85 2.73 -2.02", "Ir 1.91 -2.05 -2.01", "Ir 0.52 0.34 -2.02"]}, "heaped": {"shape": "three-dimensional", "raised_atoms": 1, "distances_between_neighbours_ang": [2.54, 2.54, 2.78, 2.79, 2.83, 2.83, 3.0, 3.06, 3.15], "each_atom's_nearest_in_the_slab_ang": ["Ir 2.50, Ir 2.55, Ir 2.68", "Ir 2.50, Ir 2.55, Ir 2.67", "Ir 2.59, Ir 2.59, Ir 2.61", "Ir 2.56, Ir 2.62, Ir 2.62", "Ir 4.06"], "heights_over_the_clean_slab's_highest_atom_but_H_ang": [2.06, 2.06, 2.1, 2.11, 4.05], "largest_move_of_a_slab_atom_but_H_ang": 0.08, "bader_charge_e": 2.36, "atoms'_Hirshfeld_moments_muB": [4.1, 4.1, -4.3, -4.3, -4.6], "moment_of_the_cell_muB": -4.5, "work_function_eV": 3.85, "binding_within_the_cluster_lifted_off_and_frozen_eV": 5.32, "binding_of_that_frozen_cluster_to_the_slab_eV": 12.97, "distance_to_its_periodic_image_ang": 7.2, "atoms_from_its_middle_ang": ["Mn -1.58 -0.03 -0.42", "Mn 1.58 -0.02 -0.42", "Mn 0.00 -2.32 -0.37", "Mn 0.00 2.33 -0.37", "Mn 0.00 0.04 1.57"], "nearest_slab_atoms_ang": ["Ir -2.77 0.83 -2.45", "Ir 2.77 0.83 -2.45", "Ir -1.40 -1.59 -2.42", "Ir 1.41 -1.59 -2.42", "Ir 0.00 0.79 -2.42", "Ir 0.00 -3.93 -2.43", "Ir -1.38 3.17 -2.43", "Ir 1.39 3.17 -2.43"]}}, "lone_adatom": {"binding_against_the_free_atom_eV": {"r²SCAN+rVV10": 3.95, "RPBE": 3.29, "PBEsol": 4.2}, "in_r²SCAN+rVV10": {"each_atom's_nearest_in_the_slab_ang": ["Ir 2.53, Ir 2.53, Ir 2.53"], "heights_over_the_clean_slab's_highest_atom_but_H_ang": [1.97], "largest_move_of_a_slab_atom_but_H_ang": 0.07, "bader_charge_e": 0.83, "atoms'_Hirshfeld_moments_muB": [4.4], "moment_of_the_cell_muB": 4.0, "work_function_eV": 4.69}}, "free_atom's_unpaired_electrons": {"r²SCAN+rVV10": 5.0, "RPBE": 5.0, "PBEsol": 5.0}, "clean_slab_in_r²SCAN+rVV10": {"work_function_eV": 5.57}, "other_runs": "Those of the lone adatom, the clean slab and the other references are in this pair's record of two atoms, and each smaller cluster's in its own.", "run_times": ["search for a cluster's structures on the learned potential PET-MAD-S v1.6.0 (69 atoms): 505 s on 8 vCPUs (AMD EPYC).", "search for a cluster's structures on the learned potential PET-OMat-S v1.0.0 (69 atoms): 279 s on 8 vCPUs (AMD EPYC).", "r²SCAN+rVV10 points of a first look at a cluster (first steps chosen on PET-MAD-S v1.6.0, corrected to them), in the DFT code, 11 runs (69 atoms): 24 to 30 s each on one H100.", "r²SCAN+rVV10 points of a first look at a cluster (first steps chosen on PET-OMat-S v1.0.0, corrected to them), in the DFT code, 10 runs (69 atoms): 21 to 23 s each on one H100.", "r²SCAN+rVV10 points that relax a cluster (first steps chosen on PET-MAD-S v1.6.0, corrected to them), in the DFT code, 4 runs (69 atoms): 30 to 35 s each on one H100.", "r²SCAN+rVV10 points that relax a cluster (first steps chosen on PET-OMat-S v1.0.0, corrected to them), in the DFT code (69 atoms): 39 s on one H100.", "r²SCAN+rVV10 points that relax a cluster, with the search for lower states (first steps chosen on PET-MAD-S v1.6.0, corrected to them), in the DFT code (69 atoms): 83 s on one H100.", "r²SCAN+rVV10 points that relax a cluster, with the search for lower states (first steps chosen on PET-OMat-S v1.0.0, corrected to them), in the DFT code, 2 runs (69 atoms): 79 to 88 s each on one H100.", "RPBE points that relax a cluster, with the search for lower states (first steps chosen on PET-MAD-S v1.6.0, corrected to them), in the DFT code (69 atoms): 67 s on one H100.", "PBEsol points that relax a cluster, with the search for lower states (first steps chosen on PET-MAD-S v1.6.0, corrected to them), in the DFT code (69 atoms): 55 s on one H100.", "r²SCAN+rVV10 single points of a cluster lifted off its slab, with the search for lower states, in the DFT code, 2 runs (5 atoms): 17 to 21 s each on one H100.", "RPBE points that relax a cluster, with the search for lower states (first steps chosen on PET-OMat-S v1.0.0, corrected to them), in the DFT code (69 atoms): 55 s on one H100.", "PBEsol points that relax a cluster, with the search for lower states (first steps chosen on PET-OMat-S v1.0.0, corrected to them), in the DFT code (69 atoms): 56 s on one H100."]}